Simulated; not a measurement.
{"material": "P6/mmm YSi₂(10-10) on Pnnm RuP₂(101)", "family": "metals on semiconductors and insulators", "design": {"substrate": "RuP2", "film": "YSi2 P6/mmm", "fit": 1}, "method": "One abrupt interface between two stoichiometric slabs in vacuum, at 0 K, with the film strained to the substrate. Indices are on the axes of each space group's standard setting. Each crystal was relaxed beforehand in r²SCAN+rVV10 in VASP. The learned potential PET-MAD ranked its faces and endings, and with D3 chose the arrangement, and but for magnetic metals and some other magnets set the film's thinning and inner displacements and each slab's far face, which DFT holds as they are. r²SCAN+rVV10 in our DFT code (PAW, 480 eV, dipole correction) relaxed up to 6 Å on each side of the interface, and the same atoms of each slab alone, for up to three pairs of endings. The values are those of the pair with the highest work of separation less the cost of its two cuts, which is the potential's less what the bare slabs gain in DFT. Band edges are those of the unstrained bulk crystals in HSE06, plus any spin–orbit shift from r²SCAN in VASP, lined up by the atoms' potentials in each slab's middle, and followed to the interface along any field there.", "check_against_measurements": {"summary": "The barriers were compared with published measurements on 249 pairs, whatever face was measured and with a pair's two barriers related by its measured gap, and were 0.45 eV off for electrons and 0.53 for holes (root mean square), with the largest misses on wide gaps. Their differences between two substrates under one metal beat predicting none, though for electrons only narrowly without the gaps of over 5 eV, but those between two metals on one substrate didn't: they were 0.44 eV off against 0.38, though 70% of those measured at 0.2 eV or more had the right sign. The works were compared with those of 62 pairs, mostly from liquid drops on ceramics or glass and then raised by 28% (the median by which the solid metals' calculated surface energies exceed their liquids' measured surface tensions), and were 0.76 J/m² too high on average, most of all on nitrides, SiC and diamond, and their differences were worse than predicting none (1.04 against 0.54 J/m²). The dipole is unchecked. Where two metals' barriers were calculated to differ by 0.65 eV or more, the measured difference was typically a third of that, so a ranking of metals is the calculation's, and may not hold in real contacts. The 25 electron barriers that were calculated at 0.6 eV or less, with 1.5 eV or more for holes, were 0.5 eV too low on average. About a fifth of the library was added after this comparison: most of its magnets, ordered alloys and semimetals, every crystal of over 24 atoms, and those with Pr, Nd or a noble gas. Eleven electron barriers with those metals, seven of them Cr's, were then 0.77 eV off, or 0.43 without Cr on BN, which was 2.2 eV too low. Three more were stopped unfinished.", "properties": {"electron barrier": {"bar": "missed, with an error in a change of substrate of 0.63 eV, against a bar of 0.40 and 1.31 for predicting no change", "least_change_taken_as_resolved": "0.65 eV"}, "hole barrier": {"bar": "missed, with an error in a change of substrate of 0.80 eV, against a bar of 0.40 and 1.71 for predicting no change", "least_change_taken_as_resolved": "0.8 eV"}}, "failed": {"a barrier's change between two metals on one substrate": "an error of 0.44 eV, against a bar of 0.40 and 0.38 for predicting no change", "work of separation": "an error in a change of 1.04 J/m², against a bar of 0.45 and 0.54 for predicting no change"}}, "known_limit": "Against measurements of liquid metals on crystals with a gap, this method's works of separation did worse than predicting no change. They are those of ideal, clean faces, and can be many times the measured ones, above all on diamond, SiC and nitrides.", "warnings": ["Nothing tests how far the two crystals would react in time, or whether this interface could be grown. Other faces, endings or oxygen contents can give very different values."], "caution": "Some of these results are doubtful; see the notes after them.", "substrate": {"formula": "RuP2", "space_group": "Pnnm", "lattice_lengths_A": [5.105, 5.891, 2.889], "face": "(101)", "cells_in_the_ending": 1, "outer_planes_before_relaxing": "P₂, Ru₂ at 0.4 Å, P₂ at 0.8 Å, P₂ at 2.5 Å", "on_the_relaxed_bare_face": "each element's outermost atom lies at a depth of 0.0 Å for P and 0.4 Å for Ru", "hse06_gap_eV": 1.05, "r2scan_rvv10_gap_without_spin_orbit_coupling_eV": 0.61, "spin_orbit_coupling_included": true, "bare_ionisation_energy_eV": 5.54, "bare_electron_affinity_eV": 4.5}, "film": {"formula": "YSi2", "space_group": "P6/mmm", "lattice_lengths_A": [4.067, 4.067, 3.975], "face": "(10-10)", "cells_in_the_ending": 1, "outer_planes_before_relaxing": "Si, Y at 1.2 Å, Si at 2.3 Å", "on_the_relaxed_bare_face": "each element's outermost atom lies at a depth of 0.0 Å for Si and 1.1 Å for Y", "note": "The lattice lengths are the unstrained crystal's, and the bare levels the strained film's.", "bare_work_function_eV": 4.7}, "fit": "2 cells of YSi₂(10-10) on 1 of RuP₂(101), with [1-21-3] along [10-1], in 34.6 Å² and 78 atoms; the film is strained by +4.6% and +2.2% in the plane and −3.0% along its normal", "values": {"electron_barrier_eV": 0.46, "hole_barrier_eV": 0.59, "work_of_separation_J_per_m2": 2.52, "shortest_distance_across_A": 2.24, "interface_dipole_eV": -0.26}, "standard_errors": {}, "definitions": {"electron_barrier_eV": "The substrate's conduction edge less the Fermi level.", "hole_barrier_eV": "The Fermi level less the substrate's valence edge.", "work_of_separation_J_per_m2": "The energy to part the interface into two relaxed slabs, with the film still strained.", "shortest_distance_across_A": "The shortest distance between an atom of the substrate and one of the film.", "interface_dipole_eV": "How far joining raises the film's levels against the substrate's, from where a common vacuum level puts them."}, "search": ["the learned potential PET-MAD, with D3's dispersion, relaxed 32 placings, and has a work of separation of 2.40 J/m² for this one", "RuP₂ ends, before relaxing and in one cell of its face, in P₂, Ru₂ at 0.4 Å, P₂ at 0.8 Å, P₂ at 2.5 Å", "YSi₂ ends, before relaxing and in one cell of its face, in Si, Y at 1.2 Å, Si at 2.3 Å"], "other_endings": [], "bonding": "shortest distance across 2.24 Å (Si–P, the film's atom first); contacts within 1.17 times their covalent radii and 0.7 Å of both atoms' shortest: Si–P 5.8 per nm² at 2.24–2.25 Å, Si–Ru 5.8 per nm² at 2.35–2.36 Å", "structure": {"cell_A": [[5.865, 0.0, 0.0], [0.0, 5.891, 0.0], [0.0, 0.0, 48.0]], "symbols": "P P Ru Ru P P P P Ru Ru P P P P Ru Ru P P P P Ru Ru P P P P Ru Ru P P P P Ru Ru P P P P Ru Ru P P P P Ru Ru P P P P Ru Ru P P Si Y Si Si Y Si Si Y Si Si Y Si Si Y Si Si Y Si Si Y Si Si Y Si", "substrate_atoms": 54, "positions_from_the_learned_potential_A": [[4.82, 3.72, 6.62], [1.89, 5.12, 6.61], [5.6, 5.83, 7.02], [2.66, 3.01, 7.02], [0.47, 2.19, 7.13], [3.4, 0.76, 7.13], [3.39, 3.68, 9.02], [0.46, 5.16, 9.02], [4.11, 0.01, 9.45], [1.17, 2.94, 9.45], [4.84, 2.2, 9.82], [1.91, 0.75, 9.82], [1.95, 3.69, 11.52], [4.88, 5.15, 11.52], [2.67, 0.0, 11.92], [5.6, 2.95, 11.92], [3.39, 2.2, 12.33], [0.46, 0.74, 12.33], [0.53, 3.69, 14.03], [3.46, 5.15, 14.03], [1.25, 0.0, 14.44], [4.18, 2.95, 14.44], [1.97, 2.2, 14.85], [4.9, 0.74, 14.85], [4.97, 3.69, 16.55], [2.04, 5.15, 16.55], [5.69, 0.0, 16.95], [2.76, 2.95, 16.95], [0.55, 2.2, 17.36], [3.48, 0.74, 17.36], [3.55, 3.69, 19.06], [0.62, 5.15, 19.06], [4.27, 0.0, 19.47], [1.34, 2.95, 19.47], [4.99, 2.2, 19.88], [2.06, 0.74, 19.88], [2.13, 3.69, 21.57], [5.06, 5.15, 21.57], [2.85, 0.0, 21.98], [5.78, 2.95, 21.98], [3.57, 2.2, 22.39], [0.63, 0.74, 22.39], [0.7, 3.69, 24.08], [3.63, 5.15, 24.08], [1.43, 0.0, 24.48], [4.37, 2.95, 24.48], [2.15, 2.21, 24.88], [5.08, 0.74, 24.88], [5.03, 3.72, 26.66], [2.09, 5.12, 26.65], [5.79, 0.04, 26.94], [2.86, 2.9, 26.94], [0.6, 2.22, 27.44], [3.53, 0.73, 27.41], [3.24, 1.56, 41.39], [3.25, 4.5, 40.33], [0.33, 4.5, 39.12], [1.79, 3.02, 37.98], [1.79, 0.08, 36.8], [1.79, 3.02, 35.68], [3.26, 1.55, 34.59], [3.26, 4.46, 33.44], [0.32, 4.42, 32.25], [1.88, 2.97, 31.21], [1.72, 0.2, 29.92], [1.79, 3.42, 28.96], [0.31, 4.51, 41.39], [0.32, 1.56, 40.33], [3.26, 1.56, 39.12], [4.72, 0.07, 37.98], [4.72, 3.03, 36.8], [4.72, 0.08, 35.68], [0.32, 4.5, 34.59], [0.33, 1.54, 33.46], [3.24, 1.44, 32.3], [4.79, 0.1, 31.21], [4.73, 2.85, 30.01], [4.67, 5.46, 28.97]], "relaxed_positions_A": [[4.82, 3.72, 6.62], [1.89, 5.12, 6.61], [5.6, 5.83, 7.02], [2.66, 3.01, 7.02], [0.47, 2.19, 7.13], [3.4, 0.76, 7.13], [3.39, 3.68, 9.02], [0.46, 5.16, 9.02], [4.11, 0.01, 9.45], [1.17, 2.94, 9.45], [4.84, 2.2, 9.82], [1.91, 0.75, 9.82], [1.95, 3.69, 11.52], [4.88, 5.15, 11.52], [2.67, 0.0, 11.92], [5.6, 2.95, 11.92], [3.39, 2.2, 12.33], [0.46, 0.74, 12.33], [0.53, 3.69, 14.03], [3.46, 5.15, 14.03], [1.25, 0.0, 14.44], [4.18, 2.95, 14.44], [1.97, 2.2, 14.85], [4.9, 0.74, 14.85], [4.97, 3.69, 16.55], [2.04, 5.15, 16.55], [5.69, 0.0, 16.95], [2.76, 2.95, 16.95], [0.55, 2.2, 17.36], [3.48, 0.74, 17.36], [3.55, 3.69, 19.06], [0.62, 5.15, 19.06], [4.27, 0.0, 19.47], [1.34, 2.95, 19.47], [4.99, 2.2, 19.88], [2.06, 0.74, 19.88], [2.13, 3.69, 21.57], [5.06, 5.15, 21.57], [2.85, 0.0, 21.98], [5.78, 2.95, 21.98], [3.57, 2.2, 22.39], [0.63, 0.74, 22.39], [0.7, 3.69, 24.08], [3.63, 5.14, 24.08], [1.43, -0.0, 24.49], [4.36, 2.95, 24.49], [2.15, 2.2, 24.9], [5.08, 0.74, 24.9], [5.07, 3.71, 26.64], [2.13, 5.12, 26.63], [5.83, 0.01, 26.98], [2.9, 2.93, 26.99], [0.62, 2.2, 27.44], [3.55, 0.73, 27.42], [3.21, 1.52, 41.36], [3.22, 4.46, 40.3], [0.3, 4.46, 39.09], [1.76, 2.98, 37.95], [1.76, 0.04, 36.77], [1.76, 2.98, 35.65], [3.23, 1.51, 34.56], [3.22, 4.45, 33.42], [0.28, 4.43, 32.24], [1.78, 2.92, 31.22], [1.74, 0.16, 29.99], [1.74, 3.38, 28.99], [0.28, 4.46, 41.36], [0.29, 1.52, 40.3], [3.23, 1.51, 39.09], [4.69, 0.03, 37.95], [4.69, 2.98, 36.77], [4.69, 0.04, 35.65], [0.29, 4.46, 34.56], [0.3, 1.5, 33.44], [3.24, 1.48, 32.27], [4.72, 0.06, 31.19], [4.68, 2.83, 30.01], [4.67, 5.44, 28.96]], "largest_force_eV_per_A": 0.025}, "notes_on_the_results": {"warnings": ["The slab of RuP₂ carries a field, by which its levels are put 0.17 eV lower at the interface than in its middle. The values are less sure for that.", "Alone, the slab of RuP₂ has states deep in its gap, as a face that isn't fully reconstructed does. Its bare levels, the dipole and the work may therefore be far from a real surface's, and so may the line-up where the crystals hardly bond."]}, "run_times": ["structure search with the learned potential PET-MAD and D3 (78 atoms): 107 s on 16 vCPUs (AMD EPYC).", "r²SCAN+rVV10 potentials and edges of a bulk crystal in our DFT code (6 atoms): 6 s on 16 vCPUs (AMD EPYC).", "HSE06 band edges of a bulk crystal in our DFT code (6 atoms): 5 s on 16 vCPUs (AMD EPYC).", "r²SCAN+rVV10 relaxation of a slab in our DFT code, 3 runs (24 to 78 atoms): 54 to 315 s each on 16 vCPUs (AMD EPYC, Intel Xeon).", "r²SCAN+rVV10 single point of a slab in our DFT code, 3 runs (24 to 78 atoms): 19 to 140 s each on 16 vCPUs (Intel Xeon)."]}